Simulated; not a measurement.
{"film": "amorphous In–Ga–Zn oxide (In:Ga:Zn = 2:2:1)", "defect": "one added Cl", "series": "Added Cl atoms in amorphous In–Ga–Zn oxide (In:Ga:Zn = 2:2:1), from site to site", "method": "Plane-wave PAW DFT in our DFT code, at the one k-point (¼, ¼, ¼) and at the film's own fixed lattice. r²SCAN found the structures, with the middle of a smooth cutoff at 330 eV in the searches and then at 540 eV. HSE06, DD-PBE0 and HISS are single points at those structures, at 510 eV. DD-PBE0 has 1/ε∞ = 0.278 of exact exchange, by the film's calculated ε∞, and HISS is a double range-separated hybrid. An even number of electrons was relaxed without spin, and then tested for a lower magnetic state in r²SCAN, but not in the hybrids. \"HSE06, relaxed\" is no single point, but has each structure converged again in HSE06. At each charge DFT relaxed starting structures about the site. Where a first round of those gave a form of the wanted sort, with an even number of electrons, a learned potential proposed more. The lowest form of that sort was taken, which needn't be the lowest in the cell. Where hops were searched, it then settled, step by step, into any lower minimum that it reaches with its charge kept, either over less than 0.2 eV or, if that minimum is no hop away, by a way no higher than its lowest hop. The film wasn't annealed about it. Only the ion Cl⁻ was searched, between the film's atoms or in the place of an O that it pushes out. The first starts lay within about 3.5 Å of the chosen O, and were followed wherever they relaxed to. A hop moves the defect by over 1.5 Å, or changes which anions are bonded to each other. It keeps its charge all the way, and in r²SCAN has a barrier back of at least 0.15 eV. Ways on which the charge leaves for a band weren't aimed at, and don't count. A move of under 2.5 Å counts only if the ion both loses a metal and gains one. Changing places with an O was hardly searched. A hop may only cross the void that it's in, and leaving that can take several times as much, so the lowest doesn't show how mobile it is. A hop's barrier is r²SCAN's highest saddle over the start, with no zero-point energy or correction for images. Where it has several, those within 0.1 eV of that one were tested too, and some lower ones, as where its prefactor is large. Its rate adds the waiting time over any of them that lengthens the wait by a quarter or more in some method. An untested one may still be the slowest. A rate is along that one way, and counts no time in any minimum but the start. A hop's end may fall further. A single hop may be undone, so these aren't the activation energies of diffusion. Climbing-image nudged elastic bands (NEBs) ran towards the likeliest neighbouring minima. A saddle was sought at each hump, and any that converged was relaxed down both sides, until saddles, or NEBs with no hump, joined the two ends, or a few rounds had run. The lowest hops found are given, with each sort of end in turn. Rates are from harmonic transition-state theory with quantum modes and no thermal expansion, times Skodje and Truhlar's tunnelling factor for a parabolic barrier. A prefactor is one saddle's rate divided by exp(−barrier/kT), so it includes the zero-point energy, which the barrier leaves out. Every method's rate has r²SCAN's prefactor, in which any other mode within 15 cm⁻¹ of zero counts as 15. The modes are the whole cell's, at the lower cutoff. Structures and charges are r²SCAN's. A way that was still unjoined after a few rounds of NEBs was dropped, unless those put it under every joined hop, in which case more were run. In, Ga and Zn count as bonded to O, F or N within 2.65, 2.35 and 2.5 Å, and to Cl within 0.35 more. Two anions are bonded within 2.1 Å, or 2.3 with Cl. A metal's count of O leaves out an added O₂. Its bond to O is broken or made if it passes that length by 0.15 Å on both sides.", "film's_making": "The film is modelled by 8 cubic, periodic and stoichiometric cells of 168 atoms, with no surface and no hydrogen of their own. A learned potential cooled each from a melt, at 10 K/ps from 1,900 to 700 K, at no pressure. r²SCAN relaxed the cells to zero pressure, though a cube keeps a shear stress of about 1 GPa, and aged them: it put a vacancy (neutral, and +2) or a proton at each O, or a hydride beside each metal atom, relaxed, undid that and relaxed again, and kept any form that was over 0.04 eV lower with no O–O or metal–metal bond. A wider search can still find lower ones. A sputtered or ALD film isn't made so, and its structure may differ.", "known_errors": "At 14 sites of seven such defects in two compositions, r²SCAN's search was repeated with about twice the starts and paths. Two, of F and Cl in an O's place, found lower starts and hadn't ended. Of the others' 14 lowest barriers, eight stayed within 0.05 eV, and six fell, by 3 to 23%, so a lower hop is often missed. Converged again in cells four times as large, in r²SCAN at the lower cutoff, 13 barriers moved by 0.06 eV (root mean square; 4% of their mean), and one of them by about 20%. Another, which moves 26 atoms, didn't converge there. At the same structures, 94 r²SCAN barriers, none of them O₂'s, differed in VASP by 0.05 eV (root mean square; 4% of their mean), and the oxide ion's by 9%. Against the RPA at the same structures, 131 barriers of F, Cl, N₂ and the oxide ion differed by 8% in r²SCAN, 4% in HSE06, 5% in DD-PBE0 and 14% in HISS (root mean squares, over their mean of 1.3 eV). These defects' prefactors weren't tested, and nor was the harmonic approximation.", "lab_check": "We know of no measured barrier or rate that is surely this defect's, so these values are unchecked.", "cell": {"atoms": "In28 Ga28 Zn14 O98", "side_Å": 13.07, "film's_density_g/cm³": 5.88}, "site": "cell 4, site 126, an O that was chosen at random, apart from its cell's others", "charges": [{"charge": "−1", "start": {"it_is": "a chloride ion", "its_anions": [{"atom": "Cl", "its_metals_(and_how_many_O_each_has)": "In at 2.54 Å (4 O)", "Bader_charge_e": -0.68}]}, "search": "42 relaxations at neighbouring places, 49 NEBs and 13 saddles, some of which may be the same", "hops": [{"hop": "Cl moves to another place", "its_move_Å": 4.91, "its_metals": {"kept": "none", "lost": "In", "gained": "In"}, "saddles_on_the_way": 2, "film's_change": {"furthest_move": "Cl by 4.91 Å", "move_over_0.5_Å": "1 Cl, 1 In and 2 O", "bonds_broken": "2 In–O", "bonds_made": "2 In–O"}, "saddle": {"its_unstable_mode_moves_most": "Cl", "its_anions": [{"atom": "Cl", "its_metals_(and_how_many_O_each_has)": "Ga at 2.33 Å (4 O), In at 2.62 Å (4 O), Ga at 2.66 Å (4 O)", "Bader_charge_e": -0.66}], "atoms_within_3.5_Å_of_the_moving_Cl_xyz": "Cl 0.00 0.00 0.00; Ga 0.24 -2.08 1.02; In -2.13 0.56 1.42; Ga 2.49 -0.71 -0.59; O -1.38 -1.42 1.84; O 1.95 0.59 -1.87; O -2.08 1.84 -0.21; O 1.54 -2.30 -0.37; O 1.20 2.61 0.60; Zn -0.59 3.02 -0.05; Ga 1.95 2.20 -1.08; O 3.11 0.30 0.77", "imaginary_wavenumber_cm⁻¹": 77}, "end": {"it_is": "a chloride ion", "its_anions": [{"atom": "Cl", "its_metals_(and_how_many_O_each_has)": "In at 2.63 Å (4 O)", "Bader_charge_e": -0.69}]}, "end_over_the_start_eV": {"r²SCAN": 0.54, "HSE06": 0.49, "DD-PBE0": 0.46, "HISS": 0.38}, "barrier_eV": {"r²SCAN": 2.03, "HSE06": 1.99, "DD-PBE0": 1.98, "HISS": 1.98, "HSE06, relaxed": 2.0}, "barrier's_range_across_methods": {"eV": 0.06, "percent_of_their_mean": 3}, "zero-point_change_eV": 0.05, "rates": {"100 °C": {"prefactor_THz": 0.031, "log10_of_the_rate_per_second": {"r²SCAN": -17.0, "HSE06": -16.4, "DD-PBE0": -16.2, "HISS": -16.3, "HSE06, relaxed": -16.5}, "range_in_decades": 0.8}, "250 °C": {"prefactor_THz": 0.036, "log10_of_the_rate_per_second": {"r²SCAN": -9.0, "HSE06": -8.6, "DD-PBE0": -8.5, "HISS": -8.5, "HSE06, relaxed": -8.7}, "range_in_decades": 0.5}, "400 °C": {"prefactor_THz": 0.039, "log10_of_the_rate_per_second": {"r²SCAN": -4.6, "HSE06": -4.3, "DD-PBE0": -4.2, "HISS": -4.2, "HSE06, relaxed": -4.4}, "range_in_decades": 0.4}}, "notes": ["At the end, relaxing in HSE06 led to another structure, with a move of 0.7 Å, so that has no value."]}, {"hop": "Cl moves to another place", "its_move_Å": 2.72, "its_metals": {"kept": "In", "lost": "none", "gained": "In2"}, "saddles_on_the_way": 2, "film's_change": {"furthest_move": "O by 2.82 Å", "move_over_0.5_Å": "13 O, 1 Cl, 4 Ga and 5 In", "bonds_broken": "4 In–O, 2 Ga–O and 4 Zn–O", "bonds_made": "5 In–O, 2 Ga–O and 1 Zn–O"}, "saddle": {"its_unstable_mode_moves_most": "O", "its_anions": [{"atom": "Cl", "its_metals_(and_how_many_O_each_has)": "In at 2.53 Å (5 O), Ga at 2.63 Å (4 O), In at 2.80 Å (6 O)", "Bader_charge_e": -0.64}], "moving_O's_metals": "In at 1.95 Å (4 O), In at 2.01 Å (4 O)", "atoms_within_3.5_Å_of_the_moving_O_xyz": "O 0.00 0.00 0.00; In 0.31 -0.14 1.92; In -1.30 -0.25 -1.52; Cl 2.03 -1.36 -1.18; O -0.66 1.64 -2.18; O -0.55 1.83 2.29; In 0.70 2.99 -0.68; O -3.05 -0.62 -0.52; O -0.44 -1.43 -3.04; O -1.26 -0.58 3.16; O 2.10 0.65 2.66", "imaginary_wavenumber_cm⁻¹": 97}, "end": {"it_is": "a chloride ion", "its_anions": [{"atom": "Cl", "its_metals_(and_how_many_O_each_has)": "In at 2.49 Å (4 O), In at 2.61 Å (4 O), In at 2.69 Å (4 O)", "Bader_charge_e": -0.65}]}, "end_over_the_start_eV": {"r²SCAN": 2.0, "HSE06": 2.14, "DD-PBE0": 2.19, "HISS": 2.36, "HSE06, relaxed": 2.15}, "barrier_eV": {"r²SCAN": 2.73, "HSE06": 2.87, "DD-PBE0": 2.93, "HISS": 3.16, "HSE06, relaxed": 2.83}, "barrier's_range_across_methods": {"eV": 0.44, "percent_of_their_mean": 15}, "zero-point_change_eV": -0.02, "rates": {"100 °C": {"prefactor_THz": 10.0, "log10_of_the_rate_per_second": {"r²SCAN": -23.8, "HSE06": -25.7, "DD-PBE0": -26.5, "HISS": -29.7, "HSE06, relaxed": -25.3}, "range_in_decades": 5.9}, "250 °C": {"prefactor_THz": 8.9, "log10_of_the_rate_per_second": {"r²SCAN": -13.3, "HSE06": -14.7, "DD-PBE0": -15.2, "HISS": -17.5, "HSE06, relaxed": -14.3}, "range_in_decades": 4.2}, "400 °C": {"prefactor_THz": 8.4, "log10_of_the_rate_per_second": {"r²SCAN": -7.5, "HSE06": -8.5, "DD-PBE0": -9.0, "HISS": -10.7, "HSE06, relaxed": -8.3}, "range_in_decades": 3.3}}, "notes": ["Much of the cell rearranges on the way, so its barrier and prefactor may depend strongly on the cell's size."]}], "notes": ["While its hops were searched, it settled 0.06 eV under the first search's lowest form, in r²SCAN, and they start from there."]}], "note_on_the_runs": "A run of rough relaxations has up to four, with the time of all and the steps of the longest.", "run_times": ["rough r²SCAN relaxations of a search, in our DFT code, 12 runs (169 atoms): 194 to 1,421 s each on 4 vCPUs (AMD EPYC, Intel Xeon).", "rough r²SCAN bands, with their saddles and descents, in our DFT code, 49 runs (169 atoms): 181 to 7,932 s each on 4 vCPUs (AMD EPYC, Intel Xeon).", "r²SCAN saddle search and single point, in our DFT code, 2 runs (169 atoms): 380 to 487 s each on 8 vCPUs (Intel Xeon).", "single points in HSE06, DD-PBE0, HISS, with the search for lower states, in our DFT code, 4 runs (169 atoms): 40 to 61 s each on one H100.", "HSE06 saddle search and single point, in our DFT code, 2 runs (169 atoms): 40 s each on one H100.", "r²SCAN relaxation and single point, in our DFT code, 2 runs (169 atoms): 241 to 374 s each on 8 vCPUs (Intel Xeon).", "HSE06 relaxation and single point, in our DFT code, 2 runs (169 atoms): 25 to 26 s each on one H100.", "the whole cell's rough r²SCAN force constants, by finite differences, in our DFT code, 3 runs (169 atoms): 176 to 221 s each on one H100."]}